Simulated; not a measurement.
{"series": "Adsorption of the compounds M(NMe2)4 on 4H-SiC(0001), with one H on each top Si atom", "what_changes": "the central atom M", "about": "These values are gathered from the members' own records, and the series may have further members that aren't given here. A pair of members is compared in the methods that have both. The methods disagree on it if two put it in opposite orders, each by more than any stated margin, and it's otherwise too close to tell if one is within that margin. Signs are counted likewise. A percentage is null where the mean size is within the margin. Agreement between methods doesn't show that they're right.", "quantities": [{"quantity": "adsorption energy, in eV", "methods_and_checks": ["Plane-wave PAW DFT, with one adsorbate in a periodic slab's cell. A learned potential proposed the poses, r²SCAN+rVV10 relaxed the best, and the other functionals took its lowest structure, which they relaxed again on metals and left as it was elsewhere, so another form may be lower in them. Each value is for the lowest structure found in which the adsorbate stays whole, counted from the clean slab and the free adsorbate, and is negative for binding. A member that reacted in every start, or in effect in its lowest structure, is missing. Reactions weren't searched for and no barrier was calculated, so a member with no remark on a lower product may be only metastable too. Members can also differ in their cell, as each one's coverage shows, and unlike surfaces in their slab's thickness and in how fully they're ended."], "members": [{"member": "Ti(NMe2)4", "note": "1.0 per nm²; no bond to the surface; without the slab its periodic images attract it by 0.04 eV in r²SCAN+rVV10; its class is unchecked against measurements", "r²SCAN+rVV10": -0.54, "rev-vdW-DF2": -0.53, "RPBE-D3": -0.59, "HSE06-D3": -0.73, "ωB97M-V": -0.68}, {"member": "Zr(NMe2)4", "note": "1.0 per nm²; no bond to the surface; without the slab its periodic images attract it by 0.07 eV in r²SCAN+rVV10; its class is unchecked against measurements", "r²SCAN+rVV10": -0.62, "rev-vdW-DF2": -0.6, "RPBE-D3": -0.69, "HSE06-D3": -0.84, "ωB97M-V": -0.78}, {"member": "Sn(NMe2)4", "note": "1.0 per nm²; no bond to the surface; its class is unchecked against measurements", "r²SCAN+rVV10": -0.55, "rev-vdW-DF2": -0.53, "RPBE-D3": -0.58, "HSE06-D3": -0.71, "ωB97M-V": -0.68}, {"member": "Hf(NMe2)4", "note": "1.0 per nm²; no bond to the surface; without the slab its periodic images attract it by 0.06 eV in r²SCAN+rVV10; its class is unchecked against measurements", "r²SCAN+rVV10": -0.59, "rev-vdW-DF2": -0.56, "RPBE-D3": -0.64, "HSE06-D3": -0.8, "ωB97M-V": -0.74}], "agreement": {"margin": 0.05, "all methods": {"on_each_member's_sign": {"agree": 4, "disagree": 0}, "on_each_pair's_order": {"agree": 2, "disagree": 0, "too_close_to_tell": 4}}, "rev-vdW-DF2 against r²SCAN+rVV10": {"on_each_member's_sign": {"agree": 4, "disagree": 0}, "on_each_pair's_order": {"agree": 2, "disagree": 0, "too_close_to_tell": 4}, "mean_difference": 0.02, "mean_absolute_difference_as_percent_of_the_mean_size": 3.5, "mean_absolute_difference_in_changes_between_members_as_percent_of_their_mean_size": null}, "RPBE-D3 against r²SCAN+rVV10": {"on_each_member's_sign": {"agree": 4, "disagree": 0}, "on_each_pair's_order": {"agree": 2, "disagree": 0, "too_close_to_tell": 4}, "mean_difference": -0.05, "mean_absolute_difference_as_percent_of_the_mean_size": 8.7, "mean_absolute_difference_in_changes_between_members_as_percent_of_their_mean_size": null}, "HSE06-D3 against r²SCAN+rVV10": {"on_each_member's_sign": {"agree": 4, "disagree": 0}, "on_each_pair's_order": {"agree": 2, "disagree": 0, "too_close_to_tell": 4}, "mean_difference": -0.195, "mean_absolute_difference_as_percent_of_the_mean_size": 33.9, "mean_absolute_difference_in_changes_between_members_as_percent_of_their_mean_size": null}, "ωB97M-V against r²SCAN+rVV10": {"on_each_member's_sign": {"agree": 4, "disagree": 0}, "on_each_pair's_order": {"agree": 2, "disagree": 0, "too_close_to_tell": 4}, "mean_difference": -0.145, "mean_absolute_difference_as_percent_of_the_mean_size": 25.2, "mean_absolute_difference_in_changes_between_members_as_percent_of_their_mean_size": null}}}]}